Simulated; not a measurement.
{"material": "P6₃/mmc MoTe₂(0001) on P3₁21 Te(10-10)", "family": "junctions of semiconductors and insulators", "design": {"substrate": "Te", "film": "MoTe2", "fit": 1}, "method": "One abrupt interface between two stoichiometric slabs in vacuum, at 0 K, with the film strained to the substrate. Indices are on the axes of each space group's standard setting. Each crystal was relaxed beforehand in r²SCAN+rVV10 in VASP. The learned potential PET-MAD ranked its faces and endings, and with D3 chose the arrangement, and but for magnetic metals and some other magnets set the film's thinning and inner displacements and each slab's far face, which DFT holds as they are. r²SCAN+rVV10 in our DFT code (PAW, 480 eV, dipole correction) relaxed up to 6 Å on each side of the interface, and the same atoms of each slab alone, for up to three pairs of endings. The values are those of the pair with the highest work of separation less the cost of its two cuts, which is the potential's less what the bare slabs gain in DFT. Band edges are those of the unstrained bulk crystals in HSE06, plus any spin–orbit shift from r²SCAN in VASP, lined up by the atoms' potentials in each slab's middle, and followed to the interface along any field there.", "check_against_measurements": {"summary": "The valence offsets were compared with published measurements on 103 pairs, whatever face was measured, and the conduction offsets on 40, many of them derived from measured gaps. They were 0.91 and 0.93 eV off (root mean square). Half of the valence offsets were within 0.38 eV, but 19 missed by over 1 eV, and the worst by 3.9 eV. Sorted afterwards, those with a face that is said to be made neutral by a partly filled plane, or with a warning of a field, did no better than predicting no change, and those with a gap of over 6 eV were about 1.2 eV off. The work and the dipole are unchecked. About a fifth of the library was added after this comparison: most of its magnets, ordered alloys and semimetals, every crystal of over 24 atoms, and those with Pr, Nd or a noble gas.", "properties": {"valence offset": {"bar": "missed, with a mean error in a change of 0.92 eV, against a bar of 0.35 and 1.76 for predicting no change", "least_change_taken_as_resolved": "0.95 eV"}, "conduction offset": {"bar": "missed, with a mean error in a change of 0.70 eV, against a bar of 0.35 and 1.42 for predicting no change", "least_change_taken_as_resolved": "0.95 eV"}}}, "warnings": ["Nothing tests how far the two crystals would react in time, or whether this interface could be grown. Other faces, endings or oxygen contents can give very different values."], "substrate": {"formula": "Te", "space_group": "P3_121", "lattice_lengths_A": [4.467, 4.467, 5.95], "face": "(10-10)", "cells_in_the_ending": 1, "outer_planes_before_relaxing": "Te, Te at 1.0 Å, Te at 2.1 Å", "hse06_gap_eV": 0.41, "r2scan_rvv10_gap_without_spin_orbit_coupling_eV": 0.34, "spin_orbit_coupling_included": true, "bare_ionisation_energy_eV": 4.7, "bare_electron_affinity_eV": 4.29}, "film": {"formula": "MoTe2", "space_group": "P6_3/mmc", "lattice_lengths_A": [3.546, 3.546, 14.239], "face": "(0001)", "cells_in_the_ending": 1, "outer_planes_before_relaxing": "Te, Mo at 1.8 Å", "on_the_relaxed_bare_face": "each element's outermost atom lies at a depth of 0.0 Å for Te and 1.8 Å for Mo", "note": "The lattice lengths are the unstrained crystal's, and the bare levels the strained film's.", "hse06_gap_eV": 1.21, "r2scan_rvv10_gap_without_spin_orbit_coupling_eV": 0.9, "spin_orbit_coupling_included": true, "bare_ionisation_energy_eV": 5.08, "bare_electron_affinity_eV": 3.88}, "fit": "10 cells of MoTe₂(0001) on 4 of Te(10-10), with [1-100] along [0001], in 106.3 Å² and 192 atoms; the film is strained by +0.8% and −3.1% in the plane and +1.1% along its normal", "values": {"valence_offset_eV": -0.46, "conduction_offset_eV": 0.34, "work_of_separation_J_per_m2": 0.29, "shortest_distance_across_A": 3.55, "interface_dipole_eV": -0.07, "alignment": "straddling (type I), with the lower conduction edge in Te and the higher valence edge in Te"}, "standard_errors": {}, "definitions": {"valence_offset_eV": "The film's valence edge less the substrate's.", "conduction_offset_eV": "The film's conduction edge less the substrate's.", "work_of_separation_J_per_m2": "The energy to part the interface into two relaxed slabs, with the film still strained.", "shortest_distance_across_A": "The shortest distance between an atom of the substrate and one of the film.", "interface_dipole_eV": "How far joining raises the film's levels against the substrate's, from where a common vacuum level puts them."}, "search": ["the learned potential PET-MAD, with D3's dispersion, relaxed 32 placings, and has a work of separation of 0.30 J/m² for this one", "Te ends, before relaxing and in one cell of its face, in Te, Te at 1.0 Å, Te at 2.1 Å", "MoTe₂ ends, before relaxing and in one cell of its face, in Te, Mo at 1.8 Å"], "other_endings": [], "bonding": "shortest distance across 3.55 Å (Te–Te, the film's atom first); contacts within 1.17 times their covalent radii and 0.7 Å of both atoms' shortest: none", "structure": {"cell_A": [[0.0, 5.95, 0.0], [-17.866, 0.0, 0.0], [0.0, 0.0, 64.0]], "symbols": "Te Te Te Te Te Te Te Te Te Te Te Te Te Te Te Te Te Te Te Te Te Te Te Te Te Te Te Te Te Te Te Te Te Te Te Te Te Te Te Te Te Te Te Te Te Te Te Te Te Te Te Te Te Te Te Te Te Te Te Te Te Te Te Te Te Te Te Te Te Te Te Te Te Mo Te Te Mo Te Te Mo Te Te Mo Te Te Mo Te Te Mo Te Te Mo Te Te Mo Te Te Mo Te Te Mo Te Te Mo Te Te Mo Te Te Mo Te Te Mo Te Te Mo Te Te Mo Te Te Mo Te Te Mo Te Te Mo Te Te Mo Te Te Mo Te Te Mo Te Te Mo Te Te Mo Te Te Mo Te Te Mo Te Te Mo Te Te Mo Te Te Mo Te Te Mo Te Te Mo Te Te Mo Te Te Mo Te Te Mo Te Te Mo Te Te Mo Te Te Mo Te Te Mo Te Te Mo Te Te Mo Te", "substrate_atoms": 72, "positions_from_the_learned_potential_A": [[-10.65, 5.84, 7.1], [-12.33, 1.9, 8.02], [-10.58, 3.88, 9.13], [-12.83, 5.94, 11.02], [-10.12, 1.98, 12.04], [-12.81, 3.97, 13.06], [-10.57, 0.0, 14.88], [-12.35, 1.98, 15.9], [-10.57, 3.97, 16.93], [-12.81, 0.0, 18.75], [-10.12, 1.98, 19.77], [-12.81, 3.97, 20.8], [-10.57, 0.0, 22.62], [-12.35, 1.98, 23.64], [-10.59, 3.98, 24.66], [-12.83, 0.11, 26.52], [-10.12, 2.06, 27.65], [-12.89, 4.08, 28.53], [-6.18, 5.84, 7.1], [-7.86, 1.9, 8.02], [-6.12, 3.88, 9.13], [-8.36, 5.94, 11.02], [-5.65, 1.98, 12.04], [-8.34, 3.97, 13.06], [-6.11, 0.0, 14.88], [-7.88, 1.98, 15.9], [-6.11, 3.97, 16.93], [-8.34, 0.0, 18.75], [-5.65, 1.98, 19.77], [-8.34, 3.97, 20.8], [-6.11, 0.0, 22.62], [-7.88, 1.98, 23.64], [-6.13, 3.98, 24.66], [-8.38, 0.11, 26.52], [-5.68, 2.04, 27.64], [-8.43, 4.11, 28.56], [-1.72, 5.84, 7.1], [-3.4, 1.9, 8.02], [-1.65, 3.88, 9.13], [-3.89, 5.94, 11.02], [-1.18, 1.98, 12.04], [-3.87, 3.97, 13.06], [-1.64, 0.0, 14.88], [-3.42, 1.98, 15.9], [-1.64, 3.97, 16.93], [-3.87, 0.0, 18.75], [-1.18, 1.98, 19.77], [-3.87, 3.97, 20.8], [-1.64, 0.0, 22.62], [-3.42, 1.98, 23.64], [-1.66, 3.98, 24.66], [-3.92, 0.09, 26.54], [-1.21, 2.02, 27.63], [-4.0, 4.08, 28.57], [-15.12, 5.84, 7.1], [-16.8, 1.9, 8.02], [-15.05, 3.88, 9.13], [-17.29, 5.94, 11.02], [-14.58, 1.98, 12.04], [-17.27, 3.97, 13.06], [-15.04, 0.0, 14.88], [-16.82, 1.98, 15.9], [-15.04, 3.97, 16.93], [-17.27, 0.0, 18.75], [-14.58, 1.98, 19.77], [-17.27, 3.97, 20.8], [-15.04, 0.0, 22.62], [-16.82, 1.98, 23.64], [-15.06, 3.98, 24.66], [-17.31, 0.08, 26.54], [-14.59, 2.04, 27.65], [-17.4, 4.05, 28.55], [-4.93, 4.97, 56.9], [-3.15, 5.94, 55.09], [-4.93, 4.97, 53.29], [-3.14, 5.92, 49.79], [-4.93, 4.94, 47.98], [-3.14, 5.92, 46.17], [-4.93, 4.94, 42.59], [-3.14, 5.92, 40.78], [-4.93, 4.94, 38.97], [-3.14, 5.88, 35.46], [-4.92, 4.91, 33.65], [-3.13, 5.89, 31.84], [-8.5, 4.97, 56.9], [-6.72, 5.94, 55.09], [-8.51, 4.97, 53.29], [-6.71, 5.92, 49.79], [-8.5, 4.94, 47.98], [-6.71, 5.92, 46.17], [-8.5, 4.94, 42.59], [-6.71, 5.92, 40.78], [-8.5, 4.94, 38.97], [-6.71, 5.87, 35.46], [-8.5, 4.9, 33.65], [-6.71, 5.87, 31.83], [-6.72, 1.99, 56.9], [-4.93, 2.97, 55.09], [-6.72, 1.99, 53.29], [-4.93, 2.94, 49.79], [-6.71, 1.96, 47.98], [-4.93, 2.94, 46.17], [-6.71, 1.97, 42.59], [-4.93, 2.94, 40.78], [-6.71, 1.97, 38.97], [-4.92, 2.9, 35.46], [-6.71, 1.91, 33.66], [-4.93, 2.89, 31.86], [-12.08, 4.97, 56.9], [-10.29, 5.94, 55.09], [-12.08, 4.97, 53.29], [-10.29, 5.92, 49.79], [-12.07, 4.94, 47.98], [-10.29, 5.92, 46.17], [-12.07, 4.94, 42.59], [-10.29, 5.92, 40.78], [-12.07, 4.94, 38.97], [-10.28, 5.86, 35.47], [-12.07, 4.9, 33.66], [-10.29, 5.87, 31.84], [-10.29, 1.99, 56.9], [-8.51, 2.97, 55.09], [-10.29, 1.99, 53.29], [-8.5, 2.94, 49.79], [-10.29, 1.96, 47.98], [-8.5, 2.94, 46.17], [-10.29, 1.97, 42.59], [-8.5, 2.94, 40.78], [-10.29, 1.97, 38.97], [-8.49, 2.9, 35.46], [-10.28, 1.91, 33.67], [-8.5, 2.87, 31.87], [-15.65, 4.97, 56.9], [-13.87, 5.94, 55.09], [-15.65, 4.97, 53.29], [-13.86, 5.92, 49.79], [-15.65, 4.94, 47.98], [-13.86, 5.92, 46.17], [-15.65, 4.94, 42.59], [-13.86, 5.92, 40.78], [-15.65, 4.94, 38.97], [-13.85, 5.88, 35.47], [-15.64, 4.91, 33.66], [-13.85, 5.9, 31.86], [-13.86, 1.99, 56.9], [-12.08, 2.97, 55.09], [-13.87, 1.99, 53.29], [-12.07, 2.94, 49.79], [-13.86, 1.96, 47.98], [-12.07, 2.94, 46.17], [-13.86, 1.97, 42.59], [-12.07, 2.94, 40.78], [-13.86, 1.97, 38.97], [-12.07, 2.9, 35.47], [-13.86, 1.93, 33.67], [-12.06, 2.89, 31.86], [-1.36, 4.97, 56.9], [-17.44, 5.94, 55.09], [-1.36, 4.97, 53.29], [-17.43, 5.92, 49.79], [-1.35, 4.94, 47.98], [-17.43, 5.92, 46.17], [-1.35, 4.94, 42.59], [-17.43, 5.92, 40.78], [-1.35, 4.94, 38.97], [-17.43, 5.89, 35.46], [-1.35, 4.92, 33.65], [-17.42, 5.91, 31.85], [-17.44, 1.99, 56.9], [-15.65, 2.97, 55.09], [-17.44, 1.99, 53.29], [-15.65, 2.94, 49.79], [-17.43, 1.96, 47.98], [-15.65, 2.94, 46.17], [-17.43, 1.97, 42.59], [-15.65, 2.94, 40.78], [-17.43, 1.97, 38.97], [-15.64, 2.92, 35.47], [-17.43, 1.95, 33.66], [-15.63, 2.91, 31.85], [-3.14, 1.99, 56.9], [-1.36, 2.97, 55.09], [-3.15, 1.99, 53.29], [-1.35, 2.94, 49.79], [-3.14, 1.96, 47.98], [-1.35, 2.94, 46.17], [-3.14, 1.97, 42.59], [-1.35, 2.94, 40.78], [-3.14, 1.97, 38.97], [-1.35, 2.92, 35.46], [-3.13, 1.93, 33.66], [-1.35, 2.91, 31.85]], "relaxed_positions_A": [[-10.65, 5.84, 7.1], [-12.33, 1.9, 8.02], [-10.58, 3.88, 9.13], [-12.83, 5.94, 11.02], [-10.12, 1.98, 12.04], [-12.81, 3.97, 13.06], [-10.57, 0.0, 14.88], [-12.35, 1.98, 15.9], [-10.57, 3.97, 16.93], [-12.81, 0.0, 18.75], [-10.12, 1.98, 19.77], [-12.81, 3.97, 20.8], [-10.57, 0.0, 22.62], [-12.35, 1.98, 23.64], [-10.59, 3.98, 24.66], [-12.83, 0.08, 26.5], [-10.13, 2.05, 27.62], [-12.87, 4.06, 28.5], [-6.18, 5.84, 7.1], [-7.86, 1.9, 8.02], [-6.12, 3.88, 9.13], [-8.36, 5.94, 11.02], [-5.65, 1.98, 12.04], [-8.34, 3.97, 13.06], [-6.11, 0.0, 14.88], [-7.88, 1.98, 15.9], [-6.11, 3.97, 16.93], [-8.34, 0.0, 18.75], [-5.65, 1.98, 19.77], [-8.34, 3.97, 20.8], [-6.11, 0.0, 22.62], [-7.88, 1.98, 23.64], [-6.13, 3.98, 24.67], [-8.38, 0.09, 26.51], [-5.7, 2.04, 27.59], [-8.43, 4.09, 28.53], [-1.72, 5.84, 7.1], [-3.4, 1.9, 8.02], [-1.65, 3.88, 9.13], [-3.89, 5.94, 11.02], [-1.18, 1.98, 12.04], [-3.87, 3.97, 13.06], [-1.64, 0.0, 14.88], [-3.42, 1.98, 15.9], [-1.64, 3.97, 16.93], [-3.87, 0.0, 18.75], [-1.18, 1.98, 19.77], [-3.87, 3.97, 20.8], [-1.64, 0.0, 22.62], [-3.42, 1.98, 23.64], [-1.66, 3.98, 24.66], [-3.92, 0.07, 26.52], [-1.22, 2.01, 27.57], [-4.01, 4.07, 28.54], [-15.12, 5.84, 7.1], [-16.8, 1.9, 8.02], [-15.05, 3.88, 9.13], [-17.29, 5.94, 11.02], [-14.58, 1.98, 12.04], [-17.27, 3.97, 13.06], [-15.04, 0.0, 14.88], [-16.82, 1.98, 15.9], [-15.04, 3.97, 16.93], [-17.27, 0.0, 18.75], [-14.58, 1.98, 19.77], [-17.27, 3.97, 20.8], [-15.04, 0.0, 22.62], [-16.82, 1.98, 23.64], [-15.05, 3.98, 24.66], [-17.3, 0.06, 26.52], [-14.59, 2.03, 27.6], [-17.39, 4.03, 28.51], [-4.92, 4.95, 56.9], [-3.14, 5.92, 55.1], [-4.92, 4.95, 53.29], [-3.13, 5.9, 49.8], [-4.92, 4.92, 47.98], [-3.13, 5.89, 46.17], [-4.92, 4.92, 42.59], [-3.13, 5.9, 40.78], [-4.92, 4.92, 38.97], [-3.14, 5.87, 35.46], [-4.92, 4.9, 33.64], [-3.13, 5.88, 31.84], [-8.5, 4.95, 56.9], [-6.71, 5.92, 55.1], [-8.5, 4.95, 53.29], [-6.71, 5.9, 49.8], [-8.49, 4.92, 47.98], [-6.71, 5.89, 46.17], [-8.49, 4.92, 42.59], [-6.71, 5.9, 40.78], [-8.49, 4.92, 38.97], [-6.71, 5.85, 35.45], [-8.5, 4.89, 33.64], [-6.71, 5.86, 31.82], [-6.71, 1.97, 56.9], [-4.93, 2.95, 55.1], [-6.71, 1.97, 53.29], [-4.92, 2.92, 49.8], [-6.71, 1.94, 47.98], [-4.92, 2.92, 46.17], [-6.7, 1.95, 42.59], [-4.92, 2.92, 40.78], [-6.71, 1.95, 38.97], [-4.92, 2.9, 35.46], [-6.71, 1.9, 33.65], [-4.92, 2.88, 31.85], [-12.07, 4.95, 56.9], [-10.29, 5.92, 55.1], [-12.07, 4.95, 53.29], [-10.28, 5.9, 49.8], [-12.06, 4.92, 47.98], [-10.28, 5.89, 46.17], [-12.06, 4.92, 42.59], [-10.28, 5.9, 40.78], [-12.06, 4.92, 38.97], [-10.28, 5.85, 35.46], [-12.07, 4.9, 33.65], [-10.29, 5.86, 31.83], [-10.28, 1.97, 56.9], [-8.5, 2.95, 55.1], [-10.28, 1.97, 53.29], [-8.49, 2.92, 49.8], [-10.28, 1.94, 47.98], [-8.49, 2.92, 46.17], [-10.28, 1.95, 42.59], [-8.49, 2.92, 40.78], [-10.28, 1.95, 38.97], [-8.49, 2.89, 35.46], [-10.29, 1.9, 33.66], [-8.5, 2.86, 31.86], [-15.64, 4.95, 56.9], [-13.86, 5.92, 55.1], [-15.64, 4.95, 53.29], [-13.85, 5.9, 49.8], [-15.64, 4.92, 47.98], [-13.85, 5.89, 46.17], [-15.64, 4.92, 42.59], [-13.85, 5.9, 40.78], [-15.64, 4.92, 38.97], [-13.85, 5.87, 35.47], [-15.64, 4.91, 33.66], [-13.86, 5.89, 31.86], [-13.86, 1.97, 56.9], [-12.07, 2.95, 55.1], [-13.86, 1.97, 53.29], [-12.07, 2.92, 49.8], [-13.85, 1.94, 47.98], [-12.07, 2.92, 46.17], [-13.85, 1.95, 42.59], [-12.06, 2.92, 40.78], [-13.85, 1.95, 38.97], [-12.07, 2.89, 35.47], [-13.86, 1.93, 33.67], [-12.07, 2.88, 31.86], [-1.35, 4.95, 56.9], [-17.43, 5.92, 55.1], [-1.35, 4.95, 53.29], [-17.42, 5.9, 49.8], [-1.35, 4.92, 47.98], [-17.42, 5.89, 46.17], [-1.34, 4.92, 42.59], [-17.42, 5.9, 40.78], [-1.35, 4.92, 38.97], [-17.43, 5.88, 35.46], [-1.35, 4.91, 33.65], [-17.42, 5.9, 31.86], [-17.43, 1.97, 56.9], [-15.65, 2.95, 55.1], [-17.43, 1.97, 53.29], [-15.64, 2.92, 49.8], [-17.42, 1.94, 47.98], [-15.64, 2.92, 46.17], [-17.42, 1.95, 42.59], [-15.64, 2.92, 40.78], [-17.42, 1.95, 38.97], [-15.64, 2.91, 35.48], [-17.43, 1.95, 33.67], [-15.64, 2.9, 31.85], [-3.14, 1.97, 56.9], [-1.35, 2.95, 55.1], [-3.14, 1.97, 53.29], [-1.35, 2.92, 49.8], [-3.13, 1.94, 47.98], [-1.35, 2.92, 46.17], [-3.13, 1.95, 42.59], [-1.35, 2.92, 40.78], [-3.13, 1.95, 38.97], [-1.35, 2.91, 35.47], [-3.13, 1.93, 33.66], [-1.35, 2.9, 31.85]], "largest_force_eV_per_A": 0.022}, "run_times": ["structure search with the learned potential PET-MAD and D3 (192 atoms): 182 s on 16 vCPUs (AMD EPYC).", "r²SCAN+rVV10 potentials and edges of a bulk crystal in our DFT code, 2 runs (3 to 6 atoms): 4 s each on 16 vCPUs (AMD EPYC).", "HSE06 band edges of a bulk crystal in our DFT code, 2 runs (3 to 6 atoms): 7 to 31 s each on 16 vCPUs (AMD EPYC, Intel Xeon).", "r²SCAN+rVV10 relaxation of a slab in our DFT code, 3 runs (72 to 192 atoms): 62 to 929 s each on 16 vCPUs (AMD EPYC, Intel Xeon).", "r²SCAN+rVV10 single point of a slab in our DFT code, 3 runs (72 to 192 atoms): 60 to 387 s each on 16 vCPUs (AMD EPYC)."]}